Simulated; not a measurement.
{"material": "I-43d Cu₁₅Si₄(110) on Fm-3m Na₂S(110)", "family": "metals on semiconductors and insulators", "design": {"substrate": "Na2S", "film": "Cu15Si4", "fit": 1}, "method": "One abrupt interface between two stoichiometric slabs in vacuum, at 0 K, with the film strained to the substrate. Indices are on the axes of each space group's standard setting. Each crystal was relaxed beforehand in r²SCAN+rVV10 in VASP. The learned potential PET-MAD ranked its faces and endings, and with D3 chose the arrangement, and but for magnetic metals and some other magnets set the film's thinning and inner displacements and each slab's far face, which DFT holds as they are. r²SCAN+rVV10 in our DFT code (PAW, 480 eV, dipole correction) relaxed up to 6 Å on each side of the interface, and the same atoms of each slab alone, for up to three pairs of endings. The values are those of the pair with the highest work of separation less the cost of its two cuts, which is the potential's less what the bare slabs gain in DFT. Band edges are those of the unstrained bulk crystals in HSE06, plus any spin–orbit shift from r²SCAN in VASP, lined up by the atoms' potentials in each slab's middle, and followed to the interface along any field there.", "check_against_measurements": {"summary": "The barriers were compared with published measurements on 249 pairs, whatever face was measured and with a pair's two barriers related by its measured gap, and were 0.45 eV off for electrons and 0.53 for holes (root mean square), with the largest misses on wide gaps. Their differences between two substrates under one metal beat predicting none, though for electrons only narrowly without the gaps of over 5 eV, but those between two metals on one substrate didn't: they were 0.44 eV off against 0.38, though 70% of those measured at 0.2 eV or more had the right sign. The works were compared with those of 62 pairs, mostly from liquid drops on ceramics or glass and then raised by 28% (the median by which the solid metals' calculated surface energies exceed their liquids' measured surface tensions), and were 0.76 J/m² too high on average, most of all on nitrides, SiC and diamond, and their differences were worse than predicting none (1.04 against 0.54 J/m²). The dipole is unchecked. Where two metals' barriers were calculated to differ by 0.65 eV or more, the measured difference was typically a third of that, so a ranking of metals is the calculation's, and may not hold in real contacts. The 25 electron barriers that were calculated at 0.6 eV or less, with 1.5 eV or more for holes, were 0.5 eV too low on average. About a fifth of the library was added after this comparison: most of its magnets, ordered alloys and semimetals, every crystal of over 24 atoms, and those with Pr, Nd or a noble gas. Eleven electron barriers with those metals, seven of them Cr's, were then 0.77 eV off, or 0.43 without Cr on BN, which was 2.2 eV too low. Three more were stopped unfinished.", "properties": {"electron barrier": {"bar": "missed, with an error in a change of substrate of 0.63 eV, against a bar of 0.40 and 1.31 for predicting no change", "least_change_taken_as_resolved": "0.65 eV"}, "hole barrier": {"bar": "missed, with an error in a change of substrate of 0.80 eV, against a bar of 0.40 and 1.71 for predicting no change", "least_change_taken_as_resolved": "0.8 eV"}}, "failed": {"a barrier's change between two metals on one substrate": "an error of 0.44 eV, against a bar of 0.40 and 0.38 for predicting no change", "work of separation": "an error in a change of 1.04 J/m², against a bar of 0.45 and 0.54 for predicting no change"}}, "known_limit": "Against measurements of liquid metals on crystals with a gap, this method's works of separation did worse than predicting no change. They are those of ideal, clean faces, and can be many times the measured ones, above all on diamond, SiC and nitrides. Our DFT code often warns that a k-mesh, which is shifted off Γ, lacks the crystal's symmetry. For 107 bulk crystals with that warning, the HSE06 gaps were within 0.1 eV of VASP's. Its effect on the slabs is untested.", "warnings": ["Only those faces of Cu₁₅Si₄ that have small cells were tried, so it may have one of lower energy.", "Nothing tests how far the two crystals would react in time, or whether this interface could be grown. Other faces, endings or oxygen contents can give very different values."], "substrate": {"formula": "Na2S", "space_group": "Fm-3m", "lattice_lengths_A": [6.476, 6.476, 6.476], "face": "(110)", "cells_in_the_ending": 1, "outer_planes_before_relaxing": "Na₂S, Na₂S at 2.3 Å", "on_the_relaxed_bare_face": "each element's outermost atom lies at a depth of 0.0 Å for Na and 0.0 Å for S", "hse06_gap_eV": 3.59, "r2scan_rvv10_gap_without_spin_orbit_coupling_eV": 3.07, "spin_orbit_coupling_included": false, "bare_ionisation_energy_eV": 5.49, "bare_electron_affinity_eV": 1.9}, "film": {"formula": "Cu15Si4", "space_group": "I-43d", "lattice_lengths_A": [9.591, 9.591, 9.591], "face": "(110)", "cells_in_the_ending": 1, "outer_planes_before_relaxing": "Cu₂, Cu₂ at 0.4 Å, Cu at 0.7 Å, Cu₃ at 1.1 Å", "on_the_relaxed_bare_face": "each element's outermost atom lies at a depth of 0.0 Å for Cu and 1.4 Å for Si", "note": "The lattice lengths are the unstrained crystal's, and the bare levels the strained film's.", "bare_work_function_eV": 4.56}, "fit": "1 cell of Cu₁₅Si₄(110) on 2 of Na₂S(110), with [1-11] along [1-1-2], in 59.3 Å² and 124 atoms; the film is strained by −4.5% and −4.5% in the plane and +5.5% along its normal", "values": {"electron_barrier_eV": 0.76, "hole_barrier_eV": 2.83, "work_of_separation_J_per_m2": 1.42, "shortest_distance_across_A": 2.28, "interface_dipole_eV": 1.9}, "standard_errors": {}, "definitions": {"electron_barrier_eV": "The substrate's conduction edge less the Fermi level.", "hole_barrier_eV": "The Fermi level less the substrate's valence edge.", "work_of_separation_J_per_m2": "The energy to part the interface into two relaxed slabs, with the film still strained.", "shortest_distance_across_A": "The shortest distance between an atom of the substrate and one of the film.", "interface_dipole_eV": "How far joining raises the film's levels against the substrate's, from where a common vacuum level puts them."}, "search": ["the learned potential PET-MAD, with D3's dispersion, relaxed 30 placings of 3 pairs of endings, and has a work of separation of 1.66 J/m² for this one", "Na₂S ends, before relaxing and in one cell of its face, in Na₂S, Na₂S at 2.3 Å", "Cu₁₅Si₄ ends, before relaxing and in one cell of its face, in Cu₂, Cu₂ at 0.4 Å, Cu at 0.7 Å, Cu₃ at 1.1 Å"], "other_endings": ["in the same DFT with Cu₁₅Si₄ ending in Cu₃, Cu₂Si at 0.5 Å, Si₂ at 1.0 Å, Cu₂Si at 1.5 Å, which ranks 0.34 J/m² behind: electron barrier 1.01 eV, hole barrier 2.57 eV, dipole +1.73 eV and work of separation 1.09 J/m², with a bare work function of 4.64 eV for Cu₁₅Si₄ and Cu–S nearest across (its joined cell's furthest atom, of Cu, moved 0.56 Å)", "in the same DFT with Cu₁₅Si₄ ending in Cu, Cu₃ at 0.5 Å, Cu₂Si at 0.9 Å, Si₂ at 1.4 Å (the cut goes through a plane of Cu₂, and leaves it partly filled, with Cu), which ranks 0.36 J/m² behind: electron barrier 1.23 eV, hole barrier 2.35 eV, dipole +1.53 eV and work of separation 1.04 J/m², with a bare work function of 4.67 eV for Cu₁₅Si₄ and Cu–S nearest across (its joined cell's furthest atom, of Cu, moved 0.70 Å)"], "bonding": "shortest distance across 2.28 Å (Cu–S, the film's atom first); contacts within 1.17 times their covalent radii and 0.7 Å of both atoms' shortest: Cu–S 6.7 per nm² at 2.28–2.40 Å, Cu–Na 23.6 per nm² at 2.72–3.30 Å, Si–Na 3.4 per nm² at 3.20 Å", "structure": {"cell_A": [[4.579, 6.476, 0.0], [-4.579, 6.476, 0.0], [0.0, 0.0, 44.8]], "symbols": "Na Na S Na Na S Na Na S Na Na S Na Na S Na Na S Na Na S Na Na S Na Na S Na Na S Na Na S Na Na S Na Na S Na Na S Na Na S Na Na S Cu Cu Cu Si Cu Cu Si Si Cu Cu Si Cu Cu Cu Cu Cu Cu Cu Cu Cu Cu Cu Si Cu Cu Si Si Cu Cu Si Cu Cu Cu Cu Cu Cu Cu Cu Cu Cu Cu Si Cu Cu Si Si Cu Cu Si Cu Cu Cu Cu Cu Cu Cu Cu Cu Cu Cu Si Cu Cu Si Si Cu Cu Si Cu Cu Cu Cu Cu Cu Cu Cu", "substrate_atoms": 48, "positions_from_the_learned_potential_A": [[0.0, 4.72, 6.88], [0.0, 1.75, 6.87], [-2.28, 9.71, 6.9], [-2.29, 8.1, 9.13], [2.29, 4.85, 9.13], [-0.0, 0.0, 9.05], [0.0, 4.86, 11.4], [0.0, 1.62, 11.4], [2.29, 3.24, 11.4], [-2.29, 8.09, 13.69], [2.29, 4.86, 13.69], [0.0, 0.0, 13.69], [-0.0, 4.86, 15.98], [0.0, 1.62, 15.98], [-2.29, 9.71, 15.98], [-2.29, 8.09, 18.27], [2.29, 4.86, 18.27], [0.0, 0.0, 18.27], [0.0, 4.75, 20.46], [-0.01, 1.69, 20.56], [-2.24, 9.73, 20.56], [-2.17, 8.15, 22.77], [2.47, 4.84, 22.98], [0.05, 0.17, 22.82], [0.0, 11.2, 6.88], [0.0, 8.22, 6.87], [-2.28, 3.24, 6.9], [2.29, 8.1, 9.13], [-2.29, 4.85, 9.13], [-0.0, 6.48, 9.05], [0.0, 11.33, 11.4], [0.0, 8.09, 11.4], [2.29, 9.71, 11.4], [2.29, 8.09, 13.69], [-2.29, 4.86, 13.69], [0.0, 6.48, 13.69], [-0.0, 11.33, 15.98], [0.0, 8.09, 15.98], [-2.29, 3.24, 15.98], [2.29, 8.09, 18.27], [-2.29, 4.86, 18.27], [0.0, 6.48, 18.27], [-0.0, 11.35, 20.49], [0.02, 8.08, 20.48], [2.24, 9.68, 20.59], [2.16, 8.1, 23.05], [-2.46, 4.8, 22.8], [0.02, 6.3, 22.62], [1.05, 8.34, 37.88], [3.15, 4.61, 37.93], [1.54, 10.7, 37.83], [-1.78, 8.76, 37.69], [-2.22, 6.46, 37.5], [3.18, 7.03, 37.57], [1.1, 6.06, 37.26], [-1.26, 2.9, 37.22], [1.03, 3.75, 37.15], [-0.17, 9.83, 36.28], [0.24, 12.13, 36.53], [-0.51, 7.46, 36.13], [0.65, 1.48, 36.63], [-0.71, 5.03, 36.11], [2.01, 7.99, 35.63], [2.57, 5.16, 35.55], [-2.68, 3.96, 35.23], [-2.14, 9.02, 35.16], [-2.67, 6.44, 34.98], [-0.59, 2.82, 34.84], [0.74, 6.38, 34.4], [4.0, 6.91, 34.56], [0.31, 8.8, 34.14], [-0.09, 11.12, 34.05], [1.1, 4.13, 33.84], [-1.17, 4.98, 33.66], [1.08, 1.72, 33.45], [-1.22, 7.33, 33.21], [2.24, 7.88, 33.08], [2.63, 5.58, 32.89], [1.71, 10.13, 32.65], [-1.57, 9.62, 32.71], [-3.07, 6.03, 32.49], [-0.32, 3.15, 32.21], [0.35, 5.85, 32.03], [-0.48, 0.69, 31.8], [0.35, 8.47, 31.56], [-0.33, 11.18, 31.38], [-3.08, 8.3, 31.1], [-1.6, 4.7, 30.89], [1.71, 4.22, 30.87], [2.61, 8.79, 30.68], [2.17, 6.51, 30.5], [-1.21, 6.98, 30.4], [-3.48, 6.12, 30.09], [-1.19, 9.35, 29.97], [1.09, 10.23, 29.62], [-0.13, 3.29, 29.48], [0.31, 5.55, 29.36], [-0.58, 1.0, 29.15], [0.69, 7.94, 29.19], [-0.76, 11.53, 28.92], [-2.59, 7.91, 28.62], [-1.99, 5.31, 28.43], [1.85, 3.89, 28.21], [2.57, 9.11, 27.95], [2.03, 6.41, 27.96], [-0.65, 9.28, 27.65], [-3.95, 6.37, 27.31], [-0.46, 6.89, 27.29], [0.29, 2.25, 27.14], [-0.16, 4.52, 27.11], [1.07, 10.6, 26.63], [3.35, 4.94, 26.46], [1.13, 8.28, 26.11], [3.29, 7.33, 26.09], [-2.38, 7.81, 25.98], [-1.87, 5.54, 25.82], [1.59, 3.58, 25.56], [-1.54, 3.2, 25.52], [1.37, 5.94, 25.69], [-0.65, 9.52, 25.16], [0.42, 12.33, 24.92], [-0.44, 7.15, 24.67], [0.21, 1.93, 24.42], [-0.15, 4.64, 24.24]], "relaxed_positions_A": [[0.0, 4.72, 6.88], [0.0, 1.75, 6.87], [-2.28, 9.71, 6.9], [-2.29, 8.1, 9.13], [2.29, 4.85, 9.13], [-0.0, 0.0, 9.05], [0.0, 4.86, 11.4], [0.0, 1.62, 11.4], [2.29, 3.24, 11.4], [-2.29, 8.09, 13.69], [2.29, 4.86, 13.69], [0.0, 0.0, 13.69], [0.0, 4.86, 15.98], [0.0, 1.62, 15.98], [-2.29, 9.71, 15.98], [-2.29, 8.09, 18.27], [2.29, 4.86, 18.27], [0.0, 0.0, 18.27], [0.01, 4.73, 20.49], [-0.03, 1.68, 20.58], [-2.24, 9.72, 20.53], [-2.18, 8.16, 22.77], [2.48, 4.83, 23.01], [0.03, 0.16, 22.84], [0.0, 11.2, 6.88], [0.0, 8.22, 6.87], [-2.28, 3.24, 6.9], [2.29, 8.1, 9.13], [-2.29, 4.85, 9.13], [-0.0, 6.48, 9.05], [0.0, 11.33, 11.4], [0.0, 8.09, 11.4], [2.29, 9.71, 11.4], [2.29, 8.09, 13.69], [-2.29, 4.86, 13.69], [0.0, 6.48, 13.69], [0.0, 11.33, 15.98], [0.0, 8.09, 15.98], [-2.29, 3.24, 15.98], [2.29, 8.09, 18.27], [-2.29, 4.86, 18.27], [0.0, 6.48, 18.27], [-0.02, 11.35, 20.51], [0.02, 8.08, 20.5], [2.23, 9.69, 20.56], [2.14, 8.1, 23.1], [-2.45, 4.8, 22.81], [0.01, 6.29, 22.64], [1.07, 8.34, 37.95], [3.17, 4.61, 38.0], [1.56, 10.7, 37.9], [-1.76, 8.76, 37.76], [-2.2, 6.46, 37.57], [3.2, 7.03, 37.63], [1.11, 6.06, 37.32], [-1.24, 2.9, 37.29], [1.05, 3.75, 37.22], [-0.15, 9.83, 36.35], [0.26, 12.13, 36.6], [-0.49, 7.46, 36.2], [0.66, 1.48, 36.69], [-0.69, 5.03, 36.18], [2.03, 7.99, 35.7], [2.58, 5.15, 35.61], [-2.66, 3.96, 35.29], [-2.13, 9.02, 35.22], [-2.65, 6.44, 35.05], [-0.57, 2.82, 34.91], [0.76, 6.38, 34.47], [4.02, 6.91, 34.62], [0.33, 8.8, 34.21], [-0.07, 11.12, 34.11], [1.12, 4.13, 33.91], [-1.15, 4.98, 33.73], [1.1, 1.72, 33.52], [-1.2, 7.33, 33.27], [2.26, 7.88, 33.15], [2.64, 5.58, 32.96], [1.73, 10.13, 32.72], [-1.56, 9.62, 32.77], [-3.05, 6.03, 32.55], [-0.31, 3.15, 32.27], [0.37, 5.85, 32.1], [-0.47, 0.69, 31.86], [0.37, 8.47, 31.62], [-0.31, 11.18, 31.45], [-3.06, 8.3, 31.16], [-1.59, 4.7, 30.96], [1.73, 4.22, 30.94], [2.62, 8.79, 30.74], [2.19, 6.51, 30.57], [-1.2, 6.98, 30.47], [-3.48, 6.12, 30.13], [-1.17, 9.34, 30.02], [1.11, 10.24, 29.67], [-0.12, 3.29, 29.54], [0.34, 5.56, 29.41], [-0.59, 1.01, 29.21], [0.73, 7.95, 29.23], [-0.77, 11.52, 28.99], [-2.57, 7.9, 28.66], [-1.98, 5.33, 28.47], [1.86, 3.88, 28.22], [2.59, 9.13, 27.97], [2.05, 6.4, 27.98], [-0.63, 9.28, 27.68], [-3.99, 6.37, 27.38], [-0.43, 6.89, 27.32], [0.29, 2.24, 27.18], [-0.17, 4.5, 27.15], [1.08, 10.62, 26.68], [3.35, 4.94, 26.49], [1.13, 8.3, 26.12], [3.29, 7.33, 26.08], [-2.4, 7.81, 26.04], [-1.85, 5.54, 25.86], [1.58, 3.58, 25.57], [-1.55, 3.2, 25.52], [1.34, 5.94, 25.72], [-0.67, 9.52, 25.19], [0.49, 12.38, 24.96], [-0.46, 7.17, 24.69], [0.22, 1.94, 24.44], [-0.15, 4.65, 24.26]], "largest_force_eV_per_A": 0.016}, "run_times": ["structure search with the learned potential PET-MAD and D3 (124 atoms): 277 s on 16 vCPUs (AMD EPYC).", "r²SCAN+rVV10 potentials and edges of a bulk crystal in our DFT code (3 atoms): 4 s on 16 vCPUs (AMD EPYC).", "HSE06 band edges of a bulk crystal in our DFT code (3 atoms): 6 s on 16 vCPUs (AMD EPYC).", "r²SCAN+rVV10 relaxation of a slab in our DFT code, 7 runs (48 to 124 atoms): 50 to 309 s each on 16 vCPUs (Intel Xeon).", "r²SCAN+rVV10 single point of a slab in our DFT code, 7 runs (48 to 124 atoms): 43 to 405 s each on 16 vCPUs (Intel Xeon)."]}